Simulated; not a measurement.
{"formula": "In4SiS4", "space_group": "Cc", "property": "Raman spectrum", "method": {"name": "harmonic modes at Γ, from force constants by displacements in r²SCAN+rVV10, and Born charges and Raman tensors by perturbation theory in r²SCAN, with Placzek's formula for a powder's areas at 532 nm and 300 K, off resonance", "program": "The DFT code, with our own scripts for the modes, their symmetries and their areas", "known_error": "In our tests on 40 insulators, half of 110 measured Raman lines were met within 1.4%, and nine in ten within 7%; the line of largest area was the one that is measured strongest in 8 of 10 crystals (whose spectra we took from memory), and no efficiency was set against a measured one."}, "notes": ["Strongest means of largest area. Widths aren't calculated, and a narrow line may stand taller.", "Only a few kinds of bond are examined in naming a mode's motion, so it may also stretch others.", "Polar modes are given at their transverse frequencies, with only the Raman area that is scattered within about 15 cm⁻¹ of those. Their longitudinal and oblique waves scatter at other frequencies, and are left out of the lines, the total and the shares.", "Stability away from Γ wasn't calculated."], "caution": "Some of these results are doubtful; see the notes after them.", "structure": {"cell": {"a": 13.619, "b": 10.829, "c": 6.843, "beta": 115.15}, "sites": [["In", "4a", 0, 0.1101, 0], ["In", "4a", 0.1755, 0.3877, 0.2787], ["In", "4a", 0.0449, 0.3902, 0.5886], ["In", "4a", 0.2329, 0.1072, 0.4587], ["Si", "4a", 0.3114, 0.2576, 0.9741], ["S", "4a", 0.1522, 0.19, 0.7898], ["S", "4a", 0.3097, 0.4426, 0.0816], ["S", "4a", 0.4018, 0.2462, 0.7841], ["S", "4a", 0.3974, 0.1483, 0.2538]], "relaxed_in": "r²SCAN+rVV10", "starting_structure": "a guess, made by putting other elements into another crystal's structure, and relaxing or resizing it with learned potentials"}, "values": {"lines_allowed_by_symmetry": 51, "strongest_line_cm-1": 96, "strongest_line_percent_of_area": 20, "strongest_line_efficiency_1e-9_per_cm_per_sr": 11000, "total_efficiency_1e-9_per_cm_per_sr": 57000, "lines": [{"frequency_cm-1": 27, "symmetry": "A″", "area_percent_of_strongest": null, "kinetic_energy_and_motion": "In 95%"}, {"frequency_cm-1": 28, "symmetry": "A′", "area_percent_of_strongest": null, "kinetic_energy_and_motion": "In 90%"}, {"frequency_cm-1": 36, "symmetry": "A′", "area_percent_of_strongest": null, "kinetic_energy_and_motion": "In 93%"}, {"frequency_cm-1": 37, "symmetry": "A″", "area_percent_of_strongest": null, "kinetic_energy_and_motion": "In 95%"}, {"frequency_cm-1": 40, "symmetry": "A″", "area_percent_of_strongest": null, "kinetic_energy_and_motion": "In 86%"}, {"frequency_cm-1": 41, "symmetry": "A′", "area_percent_of_strongest": null, "kinetic_energy_and_motion": "In 92%"}, {"frequency_cm-1": 45, "symmetry": "A″", "area_percent_of_strongest": null, "kinetic_energy_and_motion": "In 91%"}, {"frequency_cm-1": 49, "symmetry": "A′", "area_percent_of_strongest": null, "kinetic_energy_and_motion": "In 85%"}, {"frequency_cm-1": 51, "symmetry": "A′", "area_percent_of_strongest": 15, "kinetic_energy_and_motion": "In 90%"}, {"frequency_cm-1": 52, "symmetry": "A″", "area_percent_of_strongest": 17, "kinetic_energy_and_motion": "In 91%"}, {"frequency_cm-1": 55, "symmetry": "A′", "area_percent_of_strongest": 25, "kinetic_energy_and_motion": "In 92%"}, {"frequency_cm-1": 59, "symmetry": "A″", "area_percent_of_strongest": 13, "kinetic_energy_and_motion": "In 90%"}, {"frequency_cm-1": 59, "symmetry": "A′", "area_percent_of_strongest": 48, "kinetic_energy_and_motion": "In 84%"}, {"frequency_cm-1": 64, "symmetry": "A″", "area_percent_of_strongest": 6, "kinetic_energy_and_motion": "In 79%, S 17%"}, {"frequency_cm-1": 67, "symmetry": "A″", "area_percent_of_strongest": 41, "kinetic_energy_and_motion": "In 87%"}, {"frequency_cm-1": 72, "symmetry": "A″", "area_percent_of_strongest": 3, "kinetic_energy_and_motion": "In 85%"}, {"frequency_cm-1": 78, "symmetry": "A′", "area_percent_of_strongest": 23, "kinetic_energy_and_motion": "In 87%"}, {"frequency_cm-1": 82, "symmetry": "A″", "area_percent_of_strongest": "<1", "kinetic_energy_and_motion": "In 78%, S 21%"}, {"frequency_cm-1": 85, "symmetry": "A′", "area_percent_of_strongest": 15, "kinetic_energy_and_motion": "S 51%, In 39%"}, {"frequency_cm-1": 90, "symmetry": "A″", "area_percent_of_strongest": 4, "kinetic_energy_and_motion": "In 52%, S 46%"}, {"frequency_cm-1": 96, "symmetry": "A′", "area_percent_of_strongest": 100, "kinetic_energy_and_motion": "In 91%"}, {"frequency_cm-1": 98, "symmetry": "A′", "area_percent_of_strongest": 3, "kinetic_energy_and_motion": "S 58%, In 29%; shifts SiS₄ groups"}, {"frequency_cm-1": 112, "symmetry": "A″", "area_percent_of_strongest": 2, "kinetic_energy_and_motion": "S 49%, In 36%; stretches In–S"}, {"frequency_cm-1": 120, "symmetry": "A″", "area_percent_of_strongest": 2, "kinetic_energy_and_motion": "In 46%, S 43%"}, {"frequency_cm-1": 120, "symmetry": "A′", "area_percent_of_strongest": 10, "kinetic_energy_and_motion": "S 55%, In 39%"}, {"frequency_cm-1": 130, "symmetry": "A′", "area_percent_of_strongest": 14, "kinetic_energy_and_motion": "S 54%, In 43%"}, {"frequency_cm-1": 137, "symmetry": "A″", "area_percent_of_strongest": 2, "kinetic_energy_and_motion": "S 80%; turns SiS₄ groups"}, {"frequency_cm-1": 145, "symmetry": "A′", "area_percent_of_strongest": 9, "kinetic_energy_and_motion": "S 76%, In 17%; turns SiS₄ groups"}, {"frequency_cm-1": 154, "symmetry": "A″", "area_percent_of_strongest": 14, "kinetic_energy_and_motion": "S 72%, In 21%; stretches In–S"}, {"frequency_cm-1": 160, "symmetry": "A′", "area_percent_of_strongest": 25, "kinetic_energy_and_motion": "S 59%, In 36%; stretches In–S"}, {"frequency_cm-1": 167, "symmetry": "A″", "area_percent_of_strongest": 7, "kinetic_energy_and_motion": "S 52%, In 39%; stretches In–S"}, {"frequency_cm-1": 174, "symmetry": "A″", "area_percent_of_strongest": 9, "kinetic_energy_and_motion": "S 87%; turns SiS₄ groups"}, {"frequency_cm-1": 182, "symmetry": "A′", "area_percent_of_strongest": 8, "kinetic_energy_and_motion": "S 84%; turns SiS₄ groups"}, {"frequency_cm-1": 203, "symmetry": "A′", "area_percent_of_strongest": 12, "kinetic_energy_and_motion": "S 91%; bends SiS₄ groups"}, {"frequency_cm-1": 210, "symmetry": "A″", "area_percent_of_strongest": "<1", "kinetic_energy_and_motion": "S 86%; bends SiS₄ groups"}, {"frequency_cm-1": 225, "symmetry": "A″", "area_percent_of_strongest": 2, "kinetic_energy_and_motion": "S 91%; bends SiS₄ groups"}, {"frequency_cm-1": 232, "symmetry": "A′", "area_percent_of_strongest": 21, "kinetic_energy_and_motion": "S 81%; bends SiS₄ groups"}, {"frequency_cm-1": 243, "symmetry": "A′", "area_percent_of_strongest": 2, "kinetic_energy_and_motion": "S 83%, Si 16%; bends SiS₄ groups"}, {"frequency_cm-1": 246, "symmetry": "A″", "area_percent_of_strongest": 1, "kinetic_energy_and_motion": "S 87%; bends SiS₄ groups"}, {"frequency_cm-1": 251, "symmetry": "A″", "area_percent_of_strongest": "<1", "kinetic_energy_and_motion": "S 88%; bends SiS₄ groups"}, {"frequency_cm-1": 254, "symmetry": "A′", "area_percent_of_strongest": 12, "kinetic_energy_and_motion": "S 88%; bends SiS₄ groups"}, {"frequency_cm-1": 268, "symmetry": "A′", "area_percent_of_strongest": 7, "kinetic_energy_and_motion": "S 86%; bends SiS₄ groups"}, {"frequency_cm-1": 270, "symmetry": "A″", "area_percent_of_strongest": 3, "kinetic_energy_and_motion": "S 86%; bends SiS₄ groups"}, {"frequency_cm-1": 386, "symmetry": "A″", "area_percent_of_strongest": 6, "kinetic_energy_and_motion": "S 100%; stretches Si–S symmetrically"}, {"frequency_cm-1": 386, "symmetry": "A′", "area_percent_of_strongest": 17, "kinetic_energy_and_motion": "S 100%; stretches Si–S symmetrically"}, {"frequency_cm-1": 491, "symmetry": "A′", "area_percent_of_strongest": 2, "kinetic_energy_and_motion": "Si 64%, S 36%; stretches Si–S antisymmetrically"}, {"frequency_cm-1": 495, "symmetry": "A″", "area_percent_of_strongest": "<1", "kinetic_energy_and_motion": "Si 63%, S 37%; stretches Si–S antisymmetrically"}, {"frequency_cm-1": 498, "symmetry": "A″", "area_percent_of_strongest": "<1", "kinetic_energy_and_motion": "Si 65%, S 35%; stretches Si–S antisymmetrically"}, {"frequency_cm-1": 503, "symmetry": "A′", "area_percent_of_strongest": 3, "kinetic_energy_and_motion": "Si 64%, S 36%; stretches Si–S antisymmetrically"}, {"frequency_cm-1": 511, "symmetry": "A′", "area_percent_of_strongest": 2, "kinetic_energy_and_motion": "Si 65%, S 35%; stretches Si–S antisymmetrically"}, {"frequency_cm-1": 518, "symmetry": "A″", "area_percent_of_strongest": "<1", "kinetic_energy_and_motion": "Si 66%, S 34%; stretches Si–S antisymmetrically"}], "optical_modes_by_where_symmetry_allows_them": {"Raman and infrared": "25A′ + 26A″"}, "mean_electronic_permittivity": 11.22}, "ground_state": {"method": "r²SCAN+rVV10", "program": "dft", "energy_above_hull_meV_per_atom": 93, "magnetic_order": "none"}, "notes_on_the_results": {"notes": ["Its lines under 50 cm⁻¹ aren't counted among the strongest, in the shares or in the efficiencies. They lie close to the laser's own line, and their areas go nearly as the inverse square of an unsure frequency. As calculated, and in percent of the strongest line above 50 cm⁻¹, those areas are 64 at 27, 109 at 28, 49 at 36, 16 at 37, 2 at 40, 9 at 41, 32 at 45 and 55 at 49 cm⁻¹.", "In the vibration at 96 cm⁻¹, with the largest move of an atom taken as 0.1 Å, the first-order changes of length include −0.01 to +0.10 Å for In–S (2.62 to 3.14 Å long, and changing most at 2.79) and −0.11 to −0.01 Å for In–In (2.94 to 3.38 Å long, and changing most at 3.38).", "For the three strongest lines above 50 cm⁻¹, the sites with at least 15% of the kinetic energy are: In2 (48%) and In4 (17%) in the A′ line at 96 cm⁻¹; In3 (42%) and In2 (17%) in the A′ line at 59 cm⁻¹; In3 (50%) and In2 (28%) in the A″ line at 67 cm⁻¹. An element's sites are numbered in the structure's order.", "With a least direct gap of only 1.08 eV in r²SCAN+rVV10, the Raman strengths are rough, and in our test a gap of 1.2 eV gave ZnO the wrong strongest line. They grow fast as a gap narrows, so any error in the gap shows in them, and a laser of 2.33 eV that is near the real gap, or above it, gives other strengths, by resonance.", "The remaining notes are on the crystal's structure and ground state.", "The crystal's relaxation moved far from the starting structure.", "At its size, the gap in r²SCAN+rVV10 is typically 20 to 40% too narrow, by our tests, and can be under half the real one."]}, "run_times": {"this_property": ["r²SCAN+rVV10 finite-difference Γ-point phonons with their ground state, 2 runs (18 atoms): 13 min (60 k-points) and 18 min (196 k-points) on 16 vCPUs.", "r²SCAN DFPT permittivity and Born charges with their ground state (18 atoms, 60 k-points, further k-points of its own for the field's response): 3.4 min on 16 vCPUs (Intel Xeon).", "r²SCAN DFPT Raman tensors and χ⁽²⁾ with their ground state (18 atoms, 36 k-points, 252-point k-mesh for the density and further k-points of its own for the field's response): 15 min on 16 vCPUs (Intel Xeon).", "Together these used 13 vCPU-hours."]}}